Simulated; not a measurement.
{"material": "Fm-3m Co(111) on P-3m1 SnSe₂(0001)", "family": "metals on semiconductors and insulators", "design": {"substrate": "SnSe2", "film": "Co Fm-3m", "fit": 1}, "method": "One abrupt interface between two stoichiometric slabs in vacuum, at 0 K, with the film strained to the substrate. Indices are on the axes of each space group's standard setting. Each crystal was relaxed beforehand in r²SCAN+rVV10 in VASP. The learned potential PET-MAD ranked its faces and endings, and with D3 chose the arrangement, and but for magnetic metals and some other magnets set the film's thinning and inner displacements and each slab's far face, which DFT holds as they are. r²SCAN+rVV10 in our DFT code (PAW, 480 eV, dipole correction) relaxed up to 6 Å on each side of the interface, and the same atoms of each slab alone, for up to three pairs of endings. The values are those of the pair with the highest work of separation less the cost of its two cuts, which is the potential's less what the bare slabs gain in DFT. Band edges are those of the unstrained bulk crystals in HSE06, plus any spin–orbit shift from r²SCAN in VASP, lined up by the atoms' potentials in each slab's middle, and followed to the interface along any field there.", "check_against_measurements": {"summary": "The barriers were compared with published measurements on 249 pairs, whatever face was measured and with a pair's two barriers related by its measured gap, and were 0.45 eV off for electrons and 0.53 for holes (root mean square), with the largest misses on wide gaps. Their differences between two substrates under one metal beat predicting none, though for electrons only narrowly without the gaps of over 5 eV, but those between two metals on one substrate didn't: they were 0.44 eV off against 0.38, though 70% of those measured at 0.2 eV or more had the right sign. The works were compared with those of 62 pairs, mostly from liquid drops on ceramics or glass and then raised by 28% (the median by which the solid metals' calculated surface energies exceed their liquids' measured surface tensions), and were 0.76 J/m² too high on average, most of all on nitrides, SiC and diamond, and their differences were worse than predicting none (1.04 against 0.54 J/m²). The dipole is unchecked. Where two metals' barriers were calculated to differ by 0.65 eV or more, the measured difference was typically a third of that, so a ranking of metals is the calculation's, and may not hold in real contacts. The 25 electron barriers that were calculated at 0.6 eV or less, with 1.5 eV or more for holes, were 0.5 eV too low on average. About a fifth of the library was added after this comparison: most of its magnets, ordered alloys and semimetals, every crystal of over 24 atoms, and those with Pr, Nd or a noble gas. Eleven electron barriers with those metals, seven of them Cr's, were then 0.77 eV off, or 0.43 without Cr on BN, which was 2.2 eV too low. Three more were stopped unfinished.", "properties": {"electron barrier": {"bar": "missed, with an error in a change of substrate of 0.63 eV, against a bar of 0.40 and 1.31 for predicting no change", "least_change_taken_as_resolved": "0.65 eV"}, "hole barrier": {"bar": "missed, with an error in a change of substrate of 0.80 eV, against a bar of 0.40 and 1.71 for predicting no change", "least_change_taken_as_resolved": "0.8 eV"}}, "failed": {"a barrier's change between two metals on one substrate": "an error of 0.44 eV, against a bar of 0.40 and 0.38 for predicting no change", "work of separation": "an error in a change of 1.04 J/m², against a bar of 0.45 and 0.54 for predicting no change"}}, "known_limit": "Against measurements of liquid metals on crystals with a gap, this method's works of separation did worse than predicting no change. They are those of ideal, clean faces, and can be many times the measured ones, above all on diamond, SiC and nitrides.", "warnings": ["Nothing tests how far the two crystals would react in time, or whether this interface could be grown. Other faces, endings or oxygen contents can give very different values."], "caution": "Some of these results are doubtful; see the notes after them.", "substrate": {"formula": "SnSe2", "space_group": "P-3m1", "lattice_lengths_A": [3.835, 3.835, 6.22], "face": "(0001)", "cells_in_the_ending": 1, "outer_planes_before_relaxing": "Se, Sn at 1.6 Å", "on_the_relaxed_bare_face": "each element's outermost atom lies at a depth of 0.0 Å for Se and 1.6 Å for Sn", "hse06_gap_eV": 1.27, "r2scan_rvv10_gap_without_spin_orbit_coupling_eV": 0.89, "spin_orbit_coupling_included": true, "bare_ionisation_energy_eV": 6.45, "bare_electron_affinity_eV": 5.18}, "film": {"formula": "Co", "space_group": "Fm-3m", "lattice_lengths_A": [3.502, 3.502, 3.502], "face": "(111)", "cells_in_the_ending": 1, "outer_planes_before_relaxing": "Co, Co at 2.0 Å", "note": "The lattice lengths are the unstrained crystal's, and the bare levels the strained film's.", "bare_work_function_eV": 5.12}, "fit": "7 cells of Co(111) on 3 of SnSe₂(0001), with [2-31] along [1-100], in 38.2 Å² and 78 atoms; the film is strained by +1.4% and +1.4% in the plane and −1.5% along its normal", "values": {"electron_barrier_eV": 0.13, "hole_barrier_eV": 1.14, "work_of_separation_J_per_m2": 1.9, "shortest_distance_across_A": 2.22, "interface_dipole_eV": -0.2}, "standard_errors": {"electron_barrier_eV": 0.2, "hole_barrier_eV": 0.2, "interface_dipole_eV": 0.2}, "definitions": {"electron_barrier_eV": "The substrate's conduction edge less the Fermi level.", "hole_barrier_eV": "The Fermi level less the substrate's valence edge.", "work_of_separation_J_per_m2": "The energy to part the interface into two relaxed slabs, with the film still strained.", "shortest_distance_across_A": "The shortest distance between an atom of the substrate and one of the film.", "interface_dipole_eV": "How far joining raises the film's levels against the substrate's, from where a common vacuum level puts them.", "standard_errors": "Rough allowances for tied endings, a field in a slab, charge in r²SCAN's bands or a semimetal's gap on the k-mesh. They aren't statistical, and leave out the method's own error."}, "search": ["the learned potential PET-MAD, with D3's dispersion, relaxed 32 placings, and has a work of separation of 2.42 J/m² for this one", "SnSe₂ ends, before relaxing and in one cell of its face, in Se, Sn at 1.6 Å", "the potential has no spin, and was given Ni in place of Co", "in the search, ferromagnetic Co kept its bulk's structure throughout"], "other_endings": [], "bonding": "shortest distance across 2.22 Å (Co–Se, the film's atom first); contacts within 1.17 times their covalent radii and 0.7 Å of both atoms' shortest: Co–Se 18.3 per nm² at 2.22–2.42 Å", "structure": {"cell_A": [[0.0, 6.642, 0.0], [-5.752, -3.321, 0.0], [0.0, 0.0, 48.0]], "symbols": "Se Sn Se Se Sn Se Se Sn Se Se Sn Se Se Sn Se Se Sn Se Se Sn Se Se Sn Se Se Sn Se Se Sn Se Se Sn Se Se Sn Se Co Co Co Co Co Co Co Co Co Co Co Co Co Co Co Co Co Co Co Co Co Co Co Co Co Co Co Co Co Co Co Co Co Co Co Co Co Co Co Co Co Co", "substrate_atoms": 36, "positions_from_the_learned_potential_A": [[-1.91, 1.11, 7.08], [-3.83, 0.0, 8.65], [-3.83, 2.22, 10.22], [-1.92, 1.11, 13.26], [-3.83, -0.0, 14.83], [-3.83, 2.21, 16.41], [-1.92, 1.11, 19.48], [-3.83, -0.0, 21.05], [-3.83, 2.21, 22.63], [-1.9, 1.11, 25.54], [-3.84, 0.0, 27.08], [-3.83, 2.22, 29.17], [-3.83, -2.21, 7.08], [-5.74, 3.32, 8.65], [-5.75, -1.1, 10.22], [-3.83, -2.21, 13.26], [0.0, 0.0, 14.83], [0.0, 2.21, 16.41], [-3.83, -2.21, 19.48], [0.0, 0.0, 21.05], [0.0, 2.21, 22.63], [-3.84, -2.21, 25.54], [-5.74, 3.32, 27.08], [-5.75, -1.12, 28.82], [-5.74, 1.11, 7.08], [-1.91, 3.32, 8.65], [-1.91, 5.54, 10.22], [0.0, 4.43, 13.26], [-1.92, 3.32, 14.83], [-1.92, 5.53, 16.41], [0.0, 4.43, 19.48], [-1.92, 3.32, 21.05], [-1.92, 5.53, 22.63], [-0.01, 4.41, 25.54], [-1.91, 3.31, 27.09], [-1.92, -1.1, 29.17], [-3.56, 0.8, 40.92], [-4.66, -0.14, 38.93], [-4.93, 1.28, 36.93], [-3.56, 0.8, 34.94], [-4.66, -0.14, 32.95], [-4.93, 1.28, 30.96], [-1.1, 1.28, 40.92], [-2.19, 0.33, 38.93], [-2.47, 1.75, 36.93], [-1.1, 1.28, 34.94], [-2.19, 0.33, 32.95], [-2.47, 1.75, 30.96], [-1.92, -1.09, 40.92], [-3.01, 4.6, 38.93], [-3.29, -0.62, 36.93], [-1.92, -1.09, 34.94], [-3.01, 4.6, 32.95], [-3.29, -0.62, 30.96], [-4.38, -1.57, 40.92], [-5.48, -2.52, 38.93], [-0.0, 2.23, 36.93], [-4.38, -1.57, 34.94], [-5.48, -2.52, 32.95], [-0.0, 2.23, 30.96], [-5.2, 2.7, 40.92], [-0.55, 5.07, 38.93], [-0.82, -0.14, 36.93], [-5.2, 2.7, 34.94], [-0.55, 5.07, 32.95], [-0.82, -0.14, 30.96], [-0.27, 3.65, 40.92], [-1.37, 2.7, 38.93], [-1.64, 4.13, 36.93], [-0.27, 3.65, 34.94], [-1.37, 2.7, 32.95], [-1.64, 4.13, 30.96], [-2.74, 3.18, 40.92], [-3.83, 2.23, 38.93], [-4.11, 3.65, 36.93], [-2.74, 3.18, 34.94], [-3.83, 2.23, 32.95], [-4.11, 3.65, 30.96]], "relaxed_positions_A": [[-1.91, 1.11, 7.08], [-3.83, 0.0, 8.65], [-3.83, 2.22, 10.22], [-1.92, 1.11, 13.26], [-3.83, 0.0, 14.83], [-3.83, 2.21, 16.41], [-1.92, 1.11, 19.48], [-3.83, 0.0, 21.05], [-3.83, 2.21, 22.63], [-1.9, 1.11, 25.52], [-3.83, -0.0, 27.06], [-3.83, 2.22, 29.07], [-3.83, -2.21, 7.08], [-5.74, 3.32, 8.65], [-5.75, -1.1, 10.22], [-3.83, -2.21, 13.26], [0.0, 0.0, 14.83], [0.0, 2.21, 16.41], [-3.83, -2.21, 19.48], [0.0, 0.0, 21.05], [0.0, 2.21, 22.63], [-3.84, -2.21, 25.52], [-5.74, 3.32, 27.06], [-5.74, -1.11, 28.84], [-5.74, 1.11, 7.08], [-1.91, 3.32, 8.65], [-1.91, 5.54, 10.22], [0.0, 4.43, 13.26], [-1.92, 3.32, 14.83], [-1.92, 5.53, 16.41], [0.0, 4.43, 19.48], [-1.92, 3.32, 21.05], [-1.92, 5.53, 22.63], [0.01, 4.41, 25.51], [-1.91, 3.32, 27.06], [-1.92, -1.1, 29.09], [-3.56, 0.8, 40.97], [-4.66, -0.15, 38.97], [-4.93, 1.28, 36.98], [-3.56, 0.81, 34.98], [-4.65, -0.13, 32.98], [-4.94, 1.24, 30.98], [-1.1, 1.28, 40.97], [-2.19, 0.33, 38.97], [-2.47, 1.75, 36.98], [-1.1, 1.28, 34.99], [-2.19, 0.33, 32.95], [-2.44, 1.77, 30.98], [-1.92, -1.1, 40.97], [-3.01, 4.6, 38.97], [-3.29, -0.62, 36.98], [-1.92, -1.1, 34.97], [-3.02, 4.6, 32.96], [-3.29, -0.64, 31.01], [-4.38, -1.57, 40.97], [-5.48, -2.52, 38.97], [-0.0, 2.23, 36.98], [-4.38, -1.57, 34.99], [-5.47, -2.52, 32.98], [-0.01, 2.23, 31.06], [-5.21, 2.7, 40.97], [-0.55, 5.07, 38.97], [-0.82, -0.15, 36.98], [-5.2, 2.7, 34.98], [-0.54, 5.07, 32.96], [-0.84, -0.13, 31.01], [-0.28, 3.65, 40.97], [-1.37, 2.7, 38.97], [-1.64, 4.12, 36.98], [-0.28, 3.65, 34.99], [-1.38, 2.7, 32.99], [-1.63, 4.13, 31.02], [-2.74, 3.17, 40.97], [-3.84, 2.23, 38.97], [-4.11, 3.65, 36.98], [-2.75, 3.17, 34.98], [-3.83, 2.23, 32.93], [-4.14, 3.67, 30.98]], "largest_force_eV_per_A": 0.065}, "notes_on_the_results": {"warnings": ["The Fermi level has reached r²SCAN's own conduction band, whose carriers hold it back, so the barriers are less sure. The edges are read just behind the relaxed atoms."]}, "run_times": ["structure search with the learned potential PET-MAD and D3 (78 atoms): 156 s on 16 vCPUs (AMD EPYC).", "r²SCAN+rVV10 potentials and edges of a bulk crystal in our DFT code (3 atoms): 5 s on 16 vCPUs (Intel Xeon).", "HSE06 band edges of a bulk crystal in our DFT code (3 atoms): 6 s on 16 vCPUs (AMD EPYC).", "r²SCAN+rVV10 relaxation of a slab in our DFT code, 3 runs (36 to 78 atoms): 20 to 1,412 s each on 16 vCPUs (AMD EPYC).", "r²SCAN+rVV10 single point of a slab in our DFT code (78 atoms): 592 s on 60 vCPUs (Intel Xeon).", "r²SCAN+rVV10 single point of a slab in our DFT code, 2 runs (36 to 42 atoms): 50 to 110 s each on 16 vCPUs (AMD EPYC, Intel Xeon)."]}